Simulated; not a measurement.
{"formula": "Na6CaO4", "space_group": "P6_3mc", "property": "band gap", "method": {"name": "HSE06, without phonons or spin–orbit coupling, but for the values that name the coupling", "program": "dft", "known_error": "In our tests on 150 semiconductors to which it gave 1 to 4 eV, HSE06 missed the measured gap by 0.3 eV on average, and was up to about 1 eV too narrow in ionic ones."}, "notes": ["HSE06's band edges were sought on its k-mesh, at points where the ground state's bands lie at or near their edges, and where its own levels pointed to a narrower gap. So a place that symmetry doesn't fix is usually taken from those bands, and is only rough.", "Coordinates of k are in the reciprocal axes of the conventional cell."], "values": {"band_gap_eV": 3.61, "gap_type": "indirect, but nearly direct", "valence_top_at": "near k = (0.48, 0.03, 0.38)", "conduction_bottom_at": "Γ", "least_direct_gap_eV": 3.64, "least_direct_gap_at": "Γ", "band_gap_with_spin_orbit_eV": 3.61}, "structure": {"cell": {"a": 7.869, "c": 5.957}, "sites": [["Na", "6c", 0.1344, 0.8656, 0], ["Na", "6c", 0.4601, 0.5399, 0.3307], ["Ca", "2b", "1/3", "2/3", 0.7296], ["O", "2b", "1/3", "2/3", 0.0911], ["O", "6c", 0.1816, 0.8184, 0.6064]], "relaxed_in": "r²SCAN", "starting_structure": "a guess, made by putting other elements into a known structure and scaling its cell"}, "ground_state": {"method": "r²SCAN", "program": "dft", "energy_above_hull_meV_per_atom": 103, "band_gap_eV": 2.79, "magnetic_order": "none"}, "notes_on_the_results": {"notes": ["Spin–orbit coupling doesn't change the gap in r²SCAN on this structure, and so is taken not to change HSE06's.", "The remaining notes are on the crystal's structure and ground state.", "Another structure of this formula, one built by analogy in space group P4_2/nmc, lies 77 meV per atom below the crystal."]}, "run_times": {"this_property": ["HSE06 single point with band energies (22 atoms, 36 k-points, bands at 3 k-points): 74 s on 16 vCPUs (Intel Xeon).", "r²SCAN+SOC single point with band energies (22 atoms, 36 k-points, with a search for the band edges over many further k-points): 40 s on 16 vCPUs (Intel Xeon).", "Together these used 30 vCPU-minutes.", "Of these, the runs added for a study of the band edges with spin–orbit coupling (methods run: r²SCAN+SOC) used 11 vCPU-minutes.", "A calculation may also rest on runs that weren't added for it."]}}